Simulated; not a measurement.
{"title": "Diffusion of Re through RhSi, as an interstitial", "series": ["Guests in RhSi, between the sites", "Re in silicides, between the sites"], "method": "Plane-wave PAW DFT in our DFT code, in a neutral periodic cell of the ideal crystal, of fixed size, at 0 K, with no zero-point energy or spin–orbit coupling. The learned potential PET-OMat-S 1.0 proposed starting structures, and gives none of the values. r²SCAN relaxed them with quicker settings: a 2×2×2 k-mesh, a smearing of 0.2 eV, coarser grids, larger cores for a host's late metals, and plane waves that fade out around 390 eV. r²SCAN's energies are single points at those structures, on a 6×6×5 mesh (interpolated from a coarser one) with that cutoff at 450 eV and a search for lower electronic and magnetic states, and are extrapolated from a smearing of 0.1 eV to none. PBEsol, RPBE and optB86b-vdW gave single points on the coarse mesh, with spin only where r²SCAN has moments and with those structures stretched to each one's own lattice, and take r²SCAN's correction for the mesh.", "search": "The potential found 29 forms and tried 119 paths between them. r²SCAN then made 29 relaxations, screened the saddles that could matter by single points, and made 21 climbing-image elastic bands, from bent starts. No saddle's vibrations were calculated. The search lets the guest push out a host atom that stays near, but adds no other defect to the ideal crystal. This is diffusion through the perfect lattice, while in a real film grain boundaries are often much faster.", "definitions": "The migration barrier is the highest saddle of the lowest path found on which the guest can travel without end, over the defect's lowest form. The highest saddle over the guest's own element is the solution energy plus the barrier. The guest comes from hexagonal close-packed Re. A relaxation volume is by how much the defect would swell the crystal at a fixed shape (which the bulk modulus also assumes), and directions are on the conventional cell's three axes.", "known_errors": "Interstitials' barriers in compounds haven't been checked against measurements. In tests, a final mesh 1.6 times as dense moved 9 barriers by 0.01 eV on average (0.4% of their size, and 0.03 eV at most), and 21 vacancies' formation energies by 0.03 eV on average (1.4% of their size, and 0.13 eV at most). Cells of twice the size moved 14 barriers by 0.09 eV on average (3.0% of their size, and 0.39 eV at most), and 12 vacancies' formation energies by 0.07 eV on average (2.3% of their size, and 0.29 eV at most). VASP in our DFT code's place moved 7 barriers by 0.01 eV on average (0.3% of their size, and 0.02 eV at most), and 4 vacancies' formation energies by 0.01 eV on average (0.3% of their size, and 0.02 eV at most). The search can miss a lower path or form. Of 53 routes that a test searched again, twice as hard and with other potentials, 4 ended with a saddle or a resting form over 0.1 eV lower, and 2 with one that much higher, by up to 23% of the barrier. ", "host": {"name": "RhSi", "structure": "MnP type", "space_group": "Pnma (62)", "r²SCAN lattice constants, Å": [5.545, 3.092, 6.376], "r²SCAN bulk modulus, GPa": 218, "supercell": "96 sites, at least 11.26 Å from their images", "formation energy, eV per atom": {"r²SCAN": -0.85, "PBEsol": -0.88, "RPBE": -0.79, "optB86b-vdW": -0.78}, "r²SCAN mean Bader charges, e": {"Rh": -0.81, "Si": 0.81}, "r²SCAN chemical potentials, in eV from the pure elements'": {"Rh-rich": {"Rh": 0.0, "Si": -1.69}, "Si-rich": {"Rh": -1.69, "Si": 0.0}}}, "values": {"migration barrier, eV": {"r²SCAN": 1.39, "PBEsol": 1.45, "RPBE": 1.34, "optB86b-vdW": 1.42}, "solution energy, eV": {"r²SCAN": 4.05, "PBEsol": 4.11, "RPBE": 3.77, "optB86b-vdW": 3.86}, "highest saddle over the guest's own element, eV": {"r²SCAN": 5.44, "PBEsol": 5.56, "RPBE": 5.11, "optB86b-vdW": 5.28}, "directions": "That barrier is for travel along [0 1 0] or any equivalent.", "migration barrier within the (0 0 1) plane or any equivalent, eV": {"r²SCAN": 2.38, "PBEsol": 2.58, "RPBE": 2.2, "optB86b-vdW": 2.31}, "migration barrier in all three dimensions, eV": {"r²SCAN": 2.46, "PBEsol": 2.58, "RPBE": 2.35, "optB86b-vdW": 2.45}, "with the guest never resting on a host atom's site": {"lowest such form over the lowest of all, eV": {"r²SCAN": 0.4, "PBEsol": 0.65, "RPBE": 0.35, "optB86b-vdW": 0.39}, "migration barrier from that form, eV": {"r²SCAN": 0.99, "PBEsol": 0.8, "RPBE": 0.99, "optB86b-vdW": 1.03}}, "agreement": "r²SCAN, PBEsol, RPBE and optB86b-vdW put the migration barrier from 1.34 to 1.45 eV, a spread of 8% of r²SCAN's value."}, "rates": {"about": "Each is log₁₀ of a rate in s⁻¹, as ν exp(−E/kT) with that functional's energy. ν is 2.7 THz, the frequency in a sine-shaped well of the limiting hop's r²SCAN height, length and mass. That leaves out the entropy and the number of equivalent hops, which can add two or more decades, and an error of 0.1 eV is 0.75 decades at 400 °C.", "one interstitial's passages over the highest saddle": {"100 °C": {"r²SCAN": -6.4, "PBEsol": -7.1, "RPBE": -5.7, "optB86b-vdW": -6.8}, "400 °C": {"r²SCAN": 2.0, "PBEsol": 1.6, "RPBE": 2.4, "optB86b-vdW": 1.8}, "800 °C": {"r²SCAN": 5.9, "PBEsol": 5.6, "RPBE": 6.1, "optB86b-vdW": 5.8}}}, "the lowest form, in r²SCAN": {"form": "The guest is on a site of Rh, 0.04 Å from its centre. An atom of Rh (2.6 Å from the guest) lies off the sites, 2.2 Å from an atom of Si.", "guest's nearest atoms' distances, Å": {"Si": [2.42, 2.43, 2.43, 2.46, 2.59, 2.59], "Rh": [2.63, 2.86, 2.89]}, "guest's Bader charge, e": -0.42, "guest's Bader volume, Å³": 17.2, "guest's moment, μB": 0.0, "relaxation volume, Å³": 21.4, "atoms around the guest (x y z from it, Å)": "Si 1.73 0.00 1.70; Si 1.05 1.53 -1.56; Si 1.05 -1.53 -1.56; Si -0.96 0.00 -2.27; Si -1.69 1.82 0.73; Si -1.69 -1.83 0.73; Rh -1.74 0.00 1.96; Rh -2.78 0.00 -0.66; Rh 2.82 0.00 -0.63; Rh 0.04 3.15 -0.05; Rh 0.04 -3.15 -0.05; Rh 0.06 1.81 2.59; Rh 0.06 -1.82 2.59"}, "the highest saddle, in r²SCAN": {"on a hop in which": "the guest moves 1.73 Å and an atom of Si moves 1.69 Å", "guest's nearest atoms' distances, Å": {"Si": [2.31, 2.34, 2.58, 2.62], "Rh": [2.5, 2.5, 2.74, 2.75]}, "guest's Bader charge, e": -0.48, "guest's Bader volume, Å³": 17.1, "guest's moment, μB": 0.0, "relaxation volume, Å³": 20.6, "atoms around the guest (x y z from it, Å)": "Si -2.06 0.99 -0.31; Si 0.49 -0.44 2.25; Rh 2.01 -0.55 -1.38; Rh -0.82 -0.60 -2.29; Si -1.79 -1.83 -0.34; Si 0.19 2.58 0.39; Rh 1.99 1.20 1.45; Rh -0.86 1.43 2.19; Rh -0.87 -2.22 1.88; Rh -0.79 2.44 -1.85; Rh 1.89 -2.13 1.37; Si 0.94 1.01 -2.89; Rh 1.96 2.48 -1.24"}, "path": {"about": "Energies here are r²SCAN's with the quicker settings, over form A, which is the lowest with the final ones. These hops can be repeated without end, and each round advances the guest by 3.09 Å along [0 1 0] on average.", "forms": {"A": {"energy, eV": 0.0, "form": "The guest is on a site of Rh, 0.04 Å from its centre. An atom of Rh (2.6 Å from the guest) lies off the sites, 2.2 Å from an atom of Si."}, "B": {"energy, eV": 0.44, "form": "The guest lies off the sites, 1.89 Å from the nearest."}, "C": {"energy, eV": 1.38, "form": "The guest is on a site of Si, 0.48 Å from its centre. An atom of Si (2.3 Å from the guest) lies off the sites, 2.29 Å from an atom of Rh."}}, "hops": [{"from": "B", "to": "C", "in which": "the guest moves 1.73 Å and an atom of Si moves 1.69 Å", "top, eV": 1.41}, {"from": "C", "to": "B", "in which": "the guest moves 1.73 Å and an atom of Si moves 1.69 Å", "top, eV": 1.41}]}, "run_times": ["r²SCAN relaxation of the perfect supercell, in our DFT code (96 atoms): 36 s on 16 vCPUs (AMD EPYC).", "r²SCAN single points at the full cutoff, on the fine mesh with a search for lower electronic states, and on the coarse mesh, in our DFT code, 8 runs (96 to 97 atoms): 28 to 65 s each on one H100.", "single points in PBEsol, RPBE, optB86b-vdW, in our DFT code, 2 runs (96 to 97 atoms): 8 to 56 s each on one H100.", "relaxations of a reference crystal or molecule in each functional, in our DFT code, 8 runs (1 to 8 atoms): 6 to 69 s each on 8 vCPUs (AMD EPYC).", "a search for forms and paths with the learned potential PET-OMat-S 1.0, which only proposes structures, 2 runs (97 atoms): 923 to 1,773 s each on 8 vCPUs (AMD EPYC, Intel Xeon).", "a stretch of the search for the lowest path, which is many r²SCAN relaxations and elastic bands, in our DFT code (97 atoms): 466 s on one H100."]}